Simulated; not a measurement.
{"series": "Adsorption of the compounds MF4 on Si(111), with one H on each top Si atom", "what_changes": "the central atom M", "about": "These values are gathered from the members' own records, and the series may have further members that aren't given here. A pair of members is compared in the methods that have both. The methods disagree on it if two put it in opposite orders, each by more than any stated margin, and it's otherwise too close to tell if one is within that margin. Signs are counted likewise. A percentage is null where the mean size is within the margin. Agreement between methods doesn't show that they're right.", "quantities": [{"quantity": "adsorption energy, in eV", "methods_and_checks": ["Plane-wave PAW DFT, with one adsorbate in a periodic slab's cell. A learned potential proposed the poses, r²SCAN+rVV10 relaxed the best, and the other functionals took its lowest structure, which they relaxed again on metals and left as it was elsewhere, so another form may be lower in them. Each value is for the lowest structure found in which the adsorbate stays whole, counted from the clean slab and the free adsorbate, and is negative for binding. A member that reacted in every start, or in effect in its lowest structure, is missing. Reactions weren't searched for and no barrier was calculated, so a member with no remark on a lower product may be only metastable too. Members can also differ in their cell, as each one's coverage shows, and unlike surfaces in their slab's thickness and in how fully they're ended."], "members": [{"member": "CF4", "note": "0.9 per nm²; no bond to the surface; its class is unchecked against measurements", "r²SCAN+rVV10": -0.13, "rev-vdW-DF2": -0.11, "RPBE-D3": -0.09, "HSE06-D3": -0.11, "ωB97M-V": -0.14}, {"member": "SiF4", "note": "0.9 per nm²; no bond to the surface; its class is unchecked against measurements", "r²SCAN+rVV10": -0.17, "rev-vdW-DF2": -0.14, "RPBE-D3": -0.15, "HSE06-D3": -0.21, "ωB97M-V": -0.18}, {"member": "SF4", "note": "0.9 per nm²; no bond to the surface; its class is unchecked against measurements", "r²SCAN+rVV10": -0.2, "rev-vdW-DF2": -0.18, "RPBE-D3": -0.17, "HSE06-D3": -0.22, "ωB97M-V": -0.21}], "agreement": {"margin": 0.05, "all methods": {"on_each_member's_sign": {"agree": 3, "disagree": 0}, "on_each_pair's_order": {"agree": 1, "disagree": 0, "too_close_to_tell": 2}}, "rev-vdW-DF2 against r²SCAN+rVV10": {"on_each_member's_sign": {"agree": 3, "disagree": 0}, "on_each_pair's_order": {"agree": 1, "disagree": 0, "too_close_to_tell": 2}, "mean_difference": 0.0233, "mean_absolute_difference_as_percent_of_the_mean_size": 14.0, "mean_absolute_difference_in_changes_between_members_as_percent_of_their_mean_size": null}, "RPBE-D3 against r²SCAN+rVV10": {"on_each_member's_sign": {"agree": 3, "disagree": 0}, "on_each_pair's_order": {"agree": 1, "disagree": 0, "too_close_to_tell": 2}, "mean_difference": 0.03, "mean_absolute_difference_as_percent_of_the_mean_size": 18.0, "mean_absolute_difference_in_changes_between_members_as_percent_of_their_mean_size": null}, "HSE06-D3 against r²SCAN+rVV10": {"on_each_member's_sign": {"agree": 3, "disagree": 0}, "on_each_pair's_order": {"agree": 1, "disagree": 0, "too_close_to_tell": 2}, "mean_difference": -0.0133, "mean_absolute_difference_as_percent_of_the_mean_size": 16.0, "mean_absolute_difference_in_changes_between_members_as_percent_of_their_mean_size": null}, "ωB97M-V against r²SCAN+rVV10": {"on_each_member's_sign": {"agree": 3, "disagree": 0}, "on_each_pair's_order": {"agree": 1, "disagree": 0, "too_close_to_tell": 2}, "mean_difference": -0.01, "mean_absolute_difference_as_percent_of_the_mean_size": 6.0, "mean_absolute_difference_in_changes_between_members_as_percent_of_their_mean_size": null}}}]}